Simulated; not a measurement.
{"material": "P6/mmm YSi₂(10-10) on Pmc2₁ InGaN₂(100) [wurtzite (11-20)]", "family": "metals on semiconductors and insulators", "design": {"substrate": "InGaN2", "film": "YSi2 P6/mmm", "fit": 1}, "method": "One abrupt interface between two stoichiometric slabs in vacuum, at 0 K, with the film strained to the substrate. Indices are on the axes of each space group's standard setting. Each crystal was relaxed beforehand in r²SCAN+rVV10 in VASP. The learned potential PET-MAD ranked its faces and endings, and with D3 chose the arrangement, and but for magnetic metals and some other magnets set the film's thinning and inner displacements and each slab's far face, which DFT holds as they are. r²SCAN+rVV10 in our DFT code (PAW, 480 eV, dipole correction) relaxed up to 6 Å on each side of the interface, and the same atoms of each slab alone, for up to three pairs of endings. The values are those of the pair with the highest work of separation less the cost of its two cuts, which is the potential's less what the bare slabs gain in DFT. Band edges are those of the unstrained bulk crystals in HSE06, plus any spin–orbit shift from r²SCAN in VASP, lined up by the atoms' potentials in each slab's middle, and followed to the interface along any field there.", "check_against_measurements": {"summary": "The barriers were compared with published measurements on 249 pairs, whatever face was measured and with a pair's two barriers related by its measured gap, and were 0.45 eV off for electrons and 0.53 for holes (root mean square), with the largest misses on wide gaps. Their differences between two substrates under one metal beat predicting none, though for electrons only narrowly without the gaps of over 5 eV, but those between two metals on one substrate didn't: they were 0.44 eV off against 0.38, though 70% of those measured at 0.2 eV or more had the right sign. The works were compared with those of 62 pairs, mostly from liquid drops on ceramics or glass and then raised by 28% (the median by which the solid metals' calculated surface energies exceed their liquids' measured surface tensions), and were 0.76 J/m² too high on average, most of all on nitrides, SiC and diamond, and their differences were worse than predicting none (1.04 against 0.54 J/m²). The dipole is unchecked. Where two metals' barriers were calculated to differ by 0.65 eV or more, the measured difference was typically a third of that, so a ranking of metals is the calculation's, and may not hold in real contacts. The 25 electron barriers that were calculated at 0.6 eV or less, with 1.5 eV or more for holes, were 0.5 eV too low on average. About a fifth of the library was added after this comparison: most of its magnets, ordered alloys and semimetals, every crystal of over 24 atoms, and those with Pr, Nd or a noble gas. Eleven electron barriers with those metals, seven of them Cr's, were then 0.77 eV off, or 0.43 without Cr on BN, which was 2.2 eV too low. Three more were stopped unfinished.", "properties": {"electron barrier": {"bar": "missed, with an error in a change of substrate of 0.63 eV, against a bar of 0.40 and 1.31 for predicting no change", "least_change_taken_as_resolved": "0.65 eV"}, "hole barrier": {"bar": "missed, with an error in a change of substrate of 0.80 eV, against a bar of 0.40 and 1.71 for predicting no change", "least_change_taken_as_resolved": "0.8 eV"}}, "failed": {"a barrier's change between two metals on one substrate": "an error of 0.44 eV, against a bar of 0.40 and 0.38 for predicting no change", "work of separation": "an error in a change of 1.04 J/m², against a bar of 0.45 and 0.54 for predicting no change"}}, "known_limit": "Against measurements of liquid metals on crystals with a gap, this method's works of separation did worse than predicting no change. They are those of ideal, clean faces, and can be many times the measured ones, above all on diamond, SiC and nitrides.", "warnings": ["Under this face, InGaN₂'s ordered cell has planes with unlike shares of In and Ga, where a random alloy's are alike. So its bare levels and the values belong to this ordering and ending, and needn't be the alloy's.", "InGaN₂ is a small ordered cell, which stands for a crystal whose mixed atoms are usually disordered. Its gap and band edges may differ from a random one's by a few tenths of an eV.", "Nothing tests how far the two crystals would react in time, or whether this interface could be grown. Other faces, endings or oxygen contents can give very different values."], "caution": "Some of these results are doubtful; see the notes after them.", "substrate": {"formula": "InGaN2", "space_group": "Pmc2_1", "lattice_lengths_A": [3.341, 5.848, 5.45], "face": "(100)", "cells_in_the_ending": 1, "outer_planes_before_relaxing": "In₂N₂, Ga₂N₂ at 1.7 Å", "on_the_relaxed_bare_face": "each element's outermost atom lies at a depth of 0.0 Å for N, 0.1 Å for In and 1.6 Å for Ga", "hse06_gap_eV": 1.59, "r2scan_rvv10_gap_without_spin_orbit_coupling_eV": 0.82, "spin_orbit_coupling_included": true, "bare_ionisation_energy_eV": 5.53, "bare_electron_affinity_eV": 3.94}, "film": {"formula": "YSi2", "space_group": "P6/mmm", "lattice_lengths_A": [4.067, 4.067, 3.975], "face": "(10-10)", "cells_in_the_ending": 1, "outer_planes_before_relaxing": "Si, Y at 1.2 Å, Si at 2.3 Å", "on_the_relaxed_bare_face": "each element's outermost atom lies at a depth of 0.0 Å for Si and 1.1 Å for Y", "note": "The lattice lengths are the unstrained crystal's, and the bare levels the strained film's.", "bare_work_function_eV": 4.57}, "fit": "2 cells of YSi₂(10-10) on 1 of InGaN₂(100), with [1-21-3] along [001], in 31.9 Å² and 80 atoms; the film is strained by +3.0% and −4.3% in the plane and +1.5% along its normal", "values": {"electron_barrier_eV": -0.22, "hole_barrier_eV": 1.82, "work_of_separation_J_per_m2": 2.33, "shortest_distance_across_A": 1.76, "interface_dipole_eV": 0.86}, "standard_errors": {"electron_barrier_eV": 0.22, "hole_barrier_eV": 0.22, "interface_dipole_eV": 0.22}, "definitions": {"electron_barrier_eV": "The substrate's conduction edge less the Fermi level.", "hole_barrier_eV": "The Fermi level less the substrate's valence edge.", "work_of_separation_J_per_m2": "The energy to part the interface into two relaxed slabs, with the film still strained.", "shortest_distance_across_A": "The shortest distance between an atom of the substrate and one of the film.", "interface_dipole_eV": "How far joining raises the film's levels against the substrate's, from where a common vacuum level puts them.", "standard_errors": "Rough allowances for tied endings, a field in a slab, charge in r²SCAN's bands or a semimetal's gap on the k-mesh. They aren't statistical, and leave out the method's own error."}, "search": ["the learned potential PET-MAD, with D3's dispersion, relaxed 32 placings of 2 pairs of endings, and has a work of separation of 2.33 J/m² for this one", "InGaN₂ ends, before relaxing and in one cell of its face, in In₂N₂, Ga₂N₂ at 1.7 Å", "YSi₂ ends, before relaxing and in one cell of its face, in Si, Y at 1.2 Å, Si at 2.3 Å", "InGaN₂'s indices are on its ordered cell's axes, and its (100) is the (11-20) face of its parent wurtzite"], "other_endings": ["in the same DFT with InGaN₂ ending in Ga₂N₂, In₂N₂ at 1.7 Å, which ranks 0.71 J/m² behind: electron barrier −0.38 eV, hole barrier 1.98 eV, dipole −0.16 eV and work of separation 1.63 J/m², with a bare ionisation energy of 6.71 eV for InGaN₂ and Si–N nearest across (its joined cell's furthest atom, of Si, moved 0.46 Å; less sure, for charge in r²SCAN's own bands and a negative barrier)"], "bonding": "shortest distance across 1.76 Å (Si–N, the film's atom first); contacts within 1.17 times their covalent radii and 0.7 Å of both atoms' shortest: Si–N 6.3 per nm² at 1.76–1.77 Å, Y–In 6.3 per nm² at 3.06–3.07 Å", "structure": {"cell_A": [[5.45, 0.0, 0.0], [0.0, 5.848, 0.0], [0.0, 0.0, 50.4]], "symbols": "Ga Ga N N In In N N Ga Ga N N In In N N Ga Ga N N In In N N Ga Ga N N In In N N Ga Ga N N In In N N Ga Ga N N In In N N Ga Ga N N In In N N Si Y Si Si Y Si Si Y Si Si Y Si Si Y Si Si Y Si Si Y Si Si Y Si", "substrate_atoms": 56, "positions_from_the_learned_potential_A": [[2.82, 3.64, 7.3], [0.09, 2.21, 7.3], [4.62, 3.78, 6.97], [1.89, 2.07, 6.98], [5.43, 4.88, 8.61], [2.7, 0.97, 8.61], [2.15, 4.76, 8.72], [4.87, 1.09, 8.72], [2.74, 3.85, 10.39], [0.01, 2.0, 10.39], [4.68, 3.78, 10.34], [1.96, 2.07, 10.34], [0.0, 4.84, 12.02], [2.73, 1.01, 12.02], [2.17, 4.77, 12.02], [4.9, 1.08, 12.02], [2.73, 3.86, 13.7], [0.01, 1.99, 13.7], [4.68, 3.76, 13.7], [1.95, 2.09, 13.7], [0.0, 4.84, 15.37], [2.73, 1.01, 15.37], [2.17, 4.77, 15.37], [4.9, 1.08, 15.37], [2.73, 3.86, 17.04], [0.01, 1.99, 17.04], [4.68, 3.76, 17.04], [1.95, 2.09, 17.04], [0.0, 4.84, 18.71], [2.73, 1.01, 18.71], [2.17, 4.77, 18.71], [4.9, 1.08, 18.71], [2.73, 3.86, 20.38], [0.01, 1.99, 20.38], [4.68, 3.76, 20.38], [1.95, 2.09, 20.38], [0.0, 4.84, 22.05], [2.73, 1.01, 22.05], [2.17, 4.77, 22.05], [4.9, 1.08, 22.05], [2.73, 3.86, 23.72], [0.01, 1.99, 23.72], [4.68, 3.76, 23.72], [1.95, 2.09, 23.72], [5.44, 4.85, 25.39], [2.72, 1.0, 25.39], [2.16, 4.77, 25.38], [4.89, 1.08, 25.38], [2.72, 3.85, 27.0], [5.45, 2.0, 27.0], [4.66, 3.77, 27.07], [1.94, 2.08, 27.07], [5.32, 4.71, 28.88], [2.59, 1.14, 28.88], [2.13, 4.76, 28.65], [4.85, 1.08, 28.64], [3.73, 2.94, 43.43], [3.73, 0.01, 42.33], [1.01, 0.01, 41.14], [2.37, 4.39, 39.92], [2.37, 1.47, 38.7], [2.37, 4.4, 37.59], [3.73, 2.93, 36.38], [3.73, 0.02, 35.23], [1.0, 0.01, 34.04], [2.37, 4.46, 32.63], [2.35, 1.55, 31.9], [2.75, 4.12, 30.16], [1.0, 0.02, 43.43], [1.01, 2.94, 42.33], [3.74, 2.94, 41.14], [5.09, 1.47, 39.92], [5.09, 4.4, 38.7], [5.09, 1.47, 37.59], [1.0, 0.01, 36.38], [1.0, 2.94, 35.24], [3.71, 2.96, 34.03], [5.06, 1.43, 32.68], [5.11, 4.33, 31.9], [5.44, 1.68, 30.18]], "relaxed_positions_A": [[2.82, 3.64, 7.3], [0.09, 2.21, 7.3], [4.62, 3.78, 6.97], [1.89, 2.07, 6.98], [5.43, 4.88, 8.61], [2.7, 0.97, 8.61], [2.15, 4.76, 8.72], [4.87, 1.09, 8.72], [2.74, 3.85, 10.39], [0.01, 2.0, 10.39], [4.68, 3.78, 10.34], [1.96, 2.07, 10.34], [0.0, 4.84, 12.02], [2.73, 1.01, 12.02], [2.17, 4.77, 12.02], [4.9, 1.08, 12.02], [2.73, 3.86, 13.7], [0.01, 1.99, 13.7], [4.68, 3.76, 13.7], [1.95, 2.09, 13.7], [0.0, 4.84, 15.37], [2.73, 1.01, 15.37], [2.17, 4.77, 15.37], [4.9, 1.08, 15.37], [2.73, 3.86, 17.04], [0.01, 1.99, 17.04], [4.68, 3.76, 17.04], [1.95, 2.09, 17.04], [0.0, 4.84, 18.71], [2.73, 1.01, 18.71], [2.17, 4.77, 18.71], [4.9, 1.08, 18.71], [2.73, 3.86, 20.38], [0.01, 1.99, 20.38], [4.68, 3.76, 20.38], [1.95, 2.09, 20.38], [0.0, 4.84, 22.05], [2.73, 1.01, 22.05], [2.17, 4.77, 22.05], [4.9, 1.08, 22.05], [2.73, 3.86, 23.72], [0.01, 1.99, 23.72], [4.68, 3.76, 23.72], [1.95, 2.09, 23.72], [5.45, 4.84, 25.4], [2.72, 1.01, 25.4], [2.16, 4.78, 25.36], [4.89, 1.08, 25.37], [2.73, 3.86, 27.0], [5.45, 2.0, 27.0], [4.67, 3.77, 27.07], [1.94, 2.09, 27.07], [5.34, 4.71, 28.89], [2.62, 1.17, 28.89], [2.12, 4.8, 28.62], [4.85, 1.08, 28.64], [3.7, 2.83, 43.44], [3.7, -0.1, 42.34], [0.98, -0.1, 41.16], [2.34, 4.28, 39.93], [2.34, 1.36, 38.72], [2.34, 4.28, 37.61], [3.7, 2.82, 36.4], [3.68, -0.04, 35.28], [0.95, -0.02, 34.05], [2.33, 4.45, 32.55], [2.28, 1.54, 31.91], [2.74, 4.13, 30.14], [0.98, -0.1, 43.44], [0.98, 2.82, 42.34], [3.71, 2.82, 41.16], [5.06, 1.36, 39.93], [5.06, 4.28, 38.72], [5.06, 1.36, 37.61], [0.98, -0.1, 36.4], [0.95, 2.85, 35.26], [3.63, 2.97, 34.05], [5.01, 1.39, 32.68], [5.06, 4.29, 31.91], [5.48, 1.73, 30.16]], "largest_force_eV_per_A": 0.035}, "notes_on_the_results": {"warnings": ["The Fermi level has reached r²SCAN's own conduction band, whose carriers hold it back, so the barriers are less sure. The edges are read just behind the relaxed atoms.", "A negative barrier's size isn't reliable, since the edges were corrected after the charge had settled, and the k-mesh misses the band's extremum. It means that there is little or no barrier, and that the other is about the gap."]}, "run_times": ["structure search with the learned potential PET-MAD and D3 (80 atoms): 258 s on 16 vCPUs (AMD EPYC).", "r²SCAN+rVV10 potentials and edges of a bulk crystal in our DFT code (8 atoms): 4 s on 16 vCPUs (AMD EPYC).", "HSE06 band edges of a bulk crystal in our DFT code (8 atoms): 22 s on 16 vCPUs (AMD EPYC).", "r²SCAN+rVV10 relaxation of a slab in our DFT code, 5 runs (24 to 80 atoms): 42 to 351 s each on 16 vCPUs (AMD EPYC, Intel Xeon).", "r²SCAN+rVV10 single point of a slab in our DFT code, 5 runs (24 to 80 atoms): 19 to 178 s each on 16 vCPUs (Intel Xeon)."]}